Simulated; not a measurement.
{"material": "Fm-3m NaCl(100) on Pnma Sr₃SiO(100)", "family": "junctions of semiconductors and insulators", "design": {"substrate": "Sr3SiO", "film": "NaCl", "fit": 1}, "method": "One abrupt interface between two stoichiometric slabs in vacuum, at 0 K, with the film strained to the substrate. Indices are on the axes of each space group's standard setting. Each crystal was relaxed beforehand in r²SCAN+rVV10 in VASP. The learned potential PET-MAD ranked its faces and endings, and with D3 chose the arrangement, and but for magnetic metals and some other magnets set the film's thinning and inner displacements and each slab's far face, which DFT holds as they are. r²SCAN+rVV10 in our DFT code (PAW, 480 eV, dipole correction) relaxed up to 6 Å on each side of the interface, and the same atoms of each slab alone, for up to three pairs of endings. The values are those of the pair with the highest work of separation less the cost of its two cuts, which is the potential's less what the bare slabs gain in DFT. Band edges are those of the unstrained bulk crystals in HSE06, plus any spin–orbit shift from r²SCAN in VASP, lined up by the atoms' potentials in each slab's middle, and followed to the interface along any field there.", "check_against_measurements": {"summary": "The valence offsets were compared with published measurements on 103 pairs, whatever face was measured, and the conduction offsets on 40, many of them derived from measured gaps. They were 0.91 and 0.93 eV off (root mean square). Half of the valence offsets were within 0.38 eV, but 19 missed by over 1 eV, and the worst by 3.9 eV. Sorted afterwards, those with a face that is said to be made neutral by a partly filled plane, or with a warning of a field, did no better than predicting no change, and those with a gap of over 6 eV were about 1.2 eV off. The work and the dipole are unchecked. About a fifth of the library was added after this comparison: most of its magnets, ordered alloys and semimetals, every crystal of over 24 atoms, and those with Pr, Nd or a noble gas.", "properties": {"valence offset": {"bar": "missed, with a mean error in a change of 0.92 eV, against a bar of 0.35 and 1.76 for predicting no change", "least_change_taken_as_resolved": "0.95 eV"}, "conduction offset": {"bar": "missed, with a mean error in a change of 0.70 eV, against a bar of 0.35 and 1.42 for predicting no change", "least_change_taken_as_resolved": "0.95 eV"}}}, "known_limit": "Our DFT code often warns that a k-mesh, which is shifted off Γ, lacks the crystal's symmetry. For 107 bulk crystals with that warning, the HSE06 gaps were within 0.1 eV of VASP's. Its effect on the slabs is untested.", "warnings": ["Nothing tests how far the two crystals would react in time, or whether this interface could be grown. Other faces, endings or oxygen contents can give very different values."], "substrate": {"formula": "Sr3SiO", "space_group": "Pnma", "lattice_lengths_A": [7.107, 10.057, 7.12], "face": "(100)", "cells_in_the_ending": 1, "outer_planes_before_relaxing": "Sr₂, Sr₂Si₂O₂ at 1.6 Å", "on_the_relaxed_bare_face": "each element's outermost atom lies at a depth of 0.0 Å for Sr, 1.3 Å for O and 1.5 Å for Si", "hse06_gap_eV": 0.68, "r2scan_rvv10_gap_without_spin_orbit_coupling_eV": 0.47, "spin_orbit_coupling_included": true, "bare_ionisation_energy_eV": 2.0, "bare_electron_affinity_eV": 1.31}, "film": {"formula": "NaCl", "space_group": "Fm-3m", "lattice_lengths_A": [5.551, 5.551, 5.551], "face": "(100)", "cells_in_the_ending": 1, "outer_planes_before_relaxing": "NaCl, NaCl at 2.8 Å", "on_the_relaxed_bare_face": "each element's outermost atom lies at a depth of 0.0 Å for Cl and 0.1 Å for Na", "note": "The lattice lengths are the unstrained crystal's, and the bare levels the strained film's.", "hse06_gap_eV": 6.69, "r2scan_rvv10_gap_without_spin_orbit_coupling_eV": 6.02, "spin_orbit_coupling_included": false, "bare_ionisation_energy_eV": 7.55, "bare_electron_affinity_eV": 0.87}, "fit": "9 cells of NaCl(100) on 2 of Sr₃SiO(100), with [02-1] along [01-1], in 143.2 Å² and 266 atoms; the film is strained by +4.6% and −1.3% in the plane and −0.5% along its normal", "values": {"valence_offset_eV": -5.87, "conduction_offset_eV": 0.13, "work_of_separation_J_per_m2": 0.35, "shortest_distance_across_A": 2.89, "interface_dipole_eV": -0.31, "alignment": "between types I and II, as the two conduction edges are nearly level"}, "standard_errors": {}, "definitions": {"valence_offset_eV": "The film's valence edge less the substrate's.", "conduction_offset_eV": "The film's conduction edge less the substrate's.", "work_of_separation_J_per_m2": "The energy to part the interface into two relaxed slabs, with the film still strained.", "shortest_distance_across_A": "The shortest distance between an atom of the substrate and one of the film.", "interface_dipole_eV": "How far joining raises the film's levels against the substrate's, from where a common vacuum level puts them."}, "search": ["the learned potential PET-MAD, with D3's dispersion, relaxed 32 placings, and has a work of separation of 0.60 J/m² for this one", "Sr₃SiO ends, before relaxing and in one cell of its face, in Sr₂, Sr₂Si₂O₂ at 1.6 Å", "NaCl ends, before relaxing and in one cell of its face, in NaCl, NaCl at 2.8 Å"], "other_endings": [], "bonding": "shortest distance across 2.89 Å (Cl–Sr, the film's atom first); contacts within 1.17 times their covalent radii and 0.7 Å of both atoms' shortest: Cl–Sr 5.6 per nm² at 2.89–3.37 Å, Na–Si 0.7 per nm² at 3.10 Å, Na–Sr 3.5 per nm² at 3.33–3.56 Å", "structure": {"cell_A": [[7.12, 10.057, 0.0], [-7.12, 10.057, 0.0], [0.0, 0.0, 57.6]], "symbols": "Sr Sr Si Sr O O Sr Si Sr Sr Sr Sr Si Sr O O Sr Si Sr Sr Sr Sr Si Sr O O Sr Si Sr Sr Sr Sr Si Sr O O Sr Si Sr Sr Sr Sr Si Sr O O Sr Si Sr Sr Sr Sr Si Sr O O Sr Si Sr Sr Sr Sr Si Sr O O Sr Si Sr Sr Sr Sr Si Sr O O Sr Si Sr Sr Sr Sr Si Sr O O Sr Si Sr Sr Sr Sr Si Sr O O Sr Si Sr Sr Sr Sr Si Sr O O Sr Si Sr Sr Sr Sr Si Sr O O Sr Si Sr Sr Sr Sr Si Sr O O Sr Si Sr Sr Sr Sr Si Sr O O Sr Si Sr Sr Na Cl Na Cl Na Cl Na Cl Na Cl Na Cl Na Cl Na Cl Na Cl Na Cl Na Cl Na Cl Na Cl Na Cl Na Cl Na Cl Na Cl Na Cl Na Cl Na Cl Na Cl Na Cl Na Cl Na Cl Na Cl Na Cl Na Cl Na Cl Na Cl Na Cl Na Cl Na Cl Na Cl Na Cl Na Cl Na Cl Na Cl Na Cl Na Cl Na Cl Na Cl Na Cl Na Cl Na Cl Na Cl Na Cl Na Cl Na Cl Na Cl Na Cl Na Cl Na Cl Na Cl Na Cl Na Cl Na Cl Na Cl Na Cl Na Cl Na Cl Na Cl Na Cl Na Cl", "substrate_atoms": 140, "positions_from_the_learned_potential_A": [[-5.84, 10.12, 7.29], [1.29, 4.97, 7.29], [0.22, 17.6, 8.72], [-3.19, 12.57, 8.36], [-3.74, 10.11, 8.58], [3.38, 4.97, 8.58], [3.5, 7.54, 8.6], [0.12, 2.51, 8.83], [5.57, 9.89, 10.03], [-1.54, 15.25, 10.03], [-5.08, 10.3, 10.64], [2.04, 4.78, 10.64], [3.63, 7.54, 11.99], [-0.38, 12.57, 12.12], [-0.01, 0.01, 12.14], [-0.01, 5.01, 12.14], [0.33, 7.54, 12.11], [-3.55, 12.57, 12.3], [5.16, 9.77, 13.71], [-1.96, 15.38, 13.71], [-5.52, 10.35, 14.07], [1.6, 4.74, 14.07], [-0.02, 17.6, 15.55], [-3.16, 12.57, 15.62], [-3.56, 10.06, 15.67], [-3.56, 15.08, 15.67], [3.16, 7.54, 15.71], [0.02, 2.51, 15.78], [5.52, 9.77, 17.27], [-1.6, 15.38, 17.27], [-5.16, 10.35, 17.62], [1.96, 4.74, 17.62], [3.58, 7.54, 19.1], [-0.4, 12.57, 19.18], [0.0, 0.0, 19.22], [0.0, 5.03, 19.22], [0.4, 7.54, 19.26], [-3.58, 12.57, 19.34], [5.16, 9.77, 20.82], [-1.96, 15.38, 20.82], [-5.52, 10.35, 21.17], [1.6, 4.74, 21.17], [-0.02, 17.6, 22.66], [-3.16, 12.57, 22.73], [-3.56, 10.06, 22.77], [-3.56, 15.08, 22.77], [3.16, 7.54, 22.82], [0.02, 2.51, 22.89], [5.52, 9.77, 24.37], [-1.6, 15.38, 24.37], [-5.16, 10.35, 24.73], [1.96, 4.74, 24.73], [3.54, 7.55, 26.07], [-0.32, 12.58, 26.4], [-0.0, 20.11, 26.31], [0.0, 5.03, 26.31], [0.4, 7.53, 26.35], [-3.6, 12.58, 26.42], [5.04, 9.77, 27.81], [-2.05, 15.44, 27.81], [-5.56, 10.25, 28.43], [1.57, 4.83, 28.41], [-0.04, 17.62, 29.59], [-3.38, 12.58, 29.81], [-3.39, 10.01, 29.81], [-3.38, 15.14, 29.85], [3.07, 7.49, 30.27], [-0.21, 2.53, 29.75], [5.85, 9.95, 31.03], [-1.21, 15.16, 31.11], [1.29, 10.12, 7.29], [1.29, 15.02, 7.29], [0.22, 7.54, 8.72], [3.93, 12.57, 8.36], [3.38, 10.11, 8.58], [3.38, 15.03, 8.58], [-3.62, 7.54, 8.6], [0.12, 12.57, 8.83], [-1.55, 9.89, 10.03], [-1.54, 5.19, 10.03], [2.04, 10.3, 10.64], [2.04, 14.84, 10.64], [-3.49, 7.54, 11.99], [-0.38, 2.51, 12.12], [-0.01, 10.07, 12.14], [-0.01, 15.07, 12.14], [0.33, 17.6, 12.11], [3.57, 12.57, 12.3], [-1.96, 9.77, 13.71], [-1.96, 5.32, 13.71], [1.6, 10.35, 14.07], [1.6, 14.79, 14.07], [-0.02, 7.54, 15.55], [3.96, 12.57, 15.62], [3.56, 10.06, 15.67], [3.56, 15.08, 15.67], [-3.96, 7.54, 15.71], [0.02, 12.57, 15.78], [-1.6, 9.77, 17.27], [-1.6, 5.32, 17.27], [1.96, 10.35, 17.62], [1.96, 14.79, 17.62], [-3.54, 7.54, 19.1], [-0.4, 2.51, 19.18], [0.0, 10.06, 19.22], [0.0, 15.08, 19.22], [0.4, 17.6, 19.26], [3.54, 12.57, 19.34], [-1.96, 9.77, 20.82], [-1.96, 5.32, 20.82], [1.6, 10.35, 21.17], [1.6, 14.79, 21.17], [-0.02, 7.54, 22.66], [3.96, 12.57, 22.73], [3.56, 10.06, 22.77], [3.56, 15.08, 22.77], [-3.96, 7.54, 22.82], [0.02, 12.57, 22.89], [-1.6, 9.77, 24.37], [-1.6, 5.32, 24.37], [1.96, 10.35, 24.73], [1.96, 14.79, 24.73], [-3.56, 7.53, 26.08], [-0.36, 2.51, 26.38], [0.0, 10.04, 26.31], [0.01, 15.11, 26.32], [0.42, 17.61, 26.34], [3.49, 12.56, 26.42], [-2.06, 9.75, 27.78], [-2.08, 5.26, 27.8], [1.57, 10.2, 28.42], [1.57, 14.92, 28.42], [-0.06, 7.52, 29.6], [3.57, 12.55, 30.0], [3.68, 9.95, 29.89], [-3.44, 5.1, 29.87], [-3.97, 7.56, 30.17], [-0.09, 12.57, 29.83], [-1.28, 9.89, 31.08], [-1.29, 5.09, 31.03], [2.08, 4.19, 50.21], [-0.69, 4.74, 50.31], [-0.68, 4.75, 47.52], [-0.29, 7.54, 47.49], [-3.46, 5.3, 44.74], [-0.69, 4.74, 44.74], [-0.69, 4.74, 41.98], [-1.09, 1.95, 41.98], [-3.46, 5.3, 39.21], [-0.69, 4.74, 39.21], [-0.66, 4.77, 36.57], [-3.48, 5.31, 36.39], [3.4, 15.31, 33.79], [-0.71, 4.87, 33.81], [-1.87, 16.48, 50.21], [2.48, 6.98, 50.31], [2.49, 6.99, 47.52], [2.87, 9.77, 47.49], [-0.29, 7.54, 44.74], [2.47, 6.98, 44.74], [2.47, 6.98, 41.98], [2.08, 4.19, 41.98], [-0.29, 7.54, 39.21], [2.47, 6.98, 39.21], [2.46, 6.98, 36.55], [-0.28, 7.56, 36.31], [-0.06, 7.52, 33.56], [2.68, 7.08, 33.3], [-5.83, 8.66, 50.21], [5.64, 9.21, 50.31], [5.65, 9.22, 47.52], [-1.08, 1.95, 47.49], [2.87, 9.77, 44.74], [5.64, 9.21, 44.74], [5.64, 9.21, 41.98], [-1.88, 16.48, 41.98], [2.87, 9.77, 39.21], [5.64, 9.21, 39.21], [5.67, 9.28, 36.58], [2.86, 9.79, 36.37], [2.81, 9.88, 33.73], [5.62, 9.33, 33.82], [-2.66, 10.89, 50.21], [-5.43, 11.45, 50.31], [-5.42, 11.46, 47.52], [2.08, 4.19, 47.49], [-1.09, 1.95, 44.74], [-5.44, 11.45, 44.74], [-5.44, 11.45, 41.98], [-5.83, 8.66, 41.98], [-1.09, 1.95, 39.21], [-5.44, 11.45, 39.21], [-5.47, 11.45, 36.5], [-1.11, 2.0, 36.37], [-0.89, 2.14, 33.68], [-5.39, 11.36, 33.64], [0.5, 13.13, 50.21], [-2.27, 13.68, 50.31], [-2.26, 13.69, 47.52], [-1.87, 16.48, 47.49], [2.08, 4.19, 44.74], [-2.27, 13.68, 44.74], [-2.27, 13.68, 41.98], [-2.67, 10.89, 41.98], [2.08, 4.19, 39.21], [-2.27, 13.68, 39.21], [-2.24, 13.69, 36.51], [2.1, 4.21, 36.3], [2.03, 4.11, 33.52], [-2.36, 13.77, 33.52], [-3.45, 5.3, 50.21], [0.9, 15.92, 50.31], [0.91, 15.93, 47.52], [-5.83, 8.65, 47.49], [-1.88, 16.48, 44.74], [0.89, 15.92, 44.74], [0.89, 15.92, 41.98], [0.5, 13.13, 41.98], [-1.88, 16.48, 39.21], [0.89, 15.92, 39.21], [0.87, 15.86, 36.51], [-1.89, 16.5, 36.51], [-1.86, 16.69, 33.99], [0.73, 15.81, 33.52], [-0.29, 7.54, 50.21], [-3.06, 8.1, 50.31], [-3.05, 8.1, 47.52], [-2.67, 10.89, 47.49], [-5.83, 8.66, 44.74], [-3.06, 8.1, 44.74], [-3.06, 8.1, 41.98], [-3.46, 5.3, 41.98], [-5.83, 8.66, 39.21], [-3.06, 8.1, 39.21], [-3.05, 8.07, 36.56], [-5.8, 8.6, 36.31], [-5.86, 8.58, 33.56], [-3.06, 8.01, 33.12], [2.88, 9.77, 50.21], [0.11, 10.33, 50.31], [0.11, 10.34, 47.52], [0.5, 13.12, 47.49], [-2.67, 10.89, 44.74], [0.1, 10.33, 44.74], [0.1, 10.33, 41.98], [-0.29, 7.54, 41.98], [-2.67, 10.89, 39.21], [0.1, 10.33, 39.21], [0.1, 10.36, 36.54], [-2.68, 10.88, 36.5], [-2.79, 11.05, 33.97], [-0.02, 10.27, 33.71], [-1.08, 1.95, 50.21], [3.27, 12.56, 50.31], [3.28, 12.57, 47.52], [-3.46, 5.3, 47.49], [0.5, 13.13, 44.74], [3.27, 12.57, 44.74], [3.27, 12.57, 41.98], [2.87, 9.77, 41.98], [0.5, 13.13, 39.21], [3.27, 12.57, 39.21], [3.24, 12.56, 36.55], [0.52, 13.1, 36.24], [0.58, 12.9, 33.06], [3.44, 12.57, 33.14]], "relaxed_positions_A": [[-5.84, 10.12, 7.29], [1.29, 4.97, 7.29], [0.22, 17.6, 8.72], [-3.19, 12.57, 8.36], [-3.74, 10.11, 8.58], [3.38, 4.97, 8.58], [3.5, 7.54, 8.6], [0.12, 2.51, 8.83], [5.57, 9.89, 10.03], [-1.54, 15.25, 10.03], [-5.08, 10.3, 10.64], [2.04, 4.78, 10.64], [3.63, 7.54, 11.99], [-0.38, 12.57, 12.12], [-0.01, 0.01, 12.14], [-0.01, 5.01, 12.14], [0.33, 7.54, 12.11], [-3.55, 12.57, 12.3], [5.16, 9.77, 13.71], [-1.96, 15.38, 13.71], [-5.52, 10.35, 14.07], [1.6, 4.74, 14.07], [-0.02, 17.6, 15.55], [-3.16, 12.57, 15.62], [-3.56, 10.06, 15.67], [-3.56, 15.08, 15.67], [3.16, 7.54, 15.71], [0.02, 2.51, 15.78], [5.52, 9.77, 17.27], [-1.6, 15.38, 17.27], [-5.16, 10.35, 17.62], [1.96, 4.74, 17.62], [3.58, 7.54, 19.1], [-0.4, 12.57, 19.18], [0.0, 0.0, 19.22], [0.0, 5.03, 19.22], [0.4, 7.54, 19.26], [-3.58, 12.57, 19.34], [5.16, 9.77, 20.82], [-1.96, 15.38, 20.82], [-5.52, 10.35, 21.17], [1.6, 4.74, 21.17], [-0.02, 17.6, 22.66], [-3.16, 12.57, 22.73], [-3.56, 10.06, 22.77], [-3.56, 15.08, 22.77], [3.16, 7.54, 22.82], [0.02, 2.51, 22.89], [5.52, 9.77, 24.37], [-1.6, 15.38, 24.37], [-5.16, 10.35, 24.73], [1.96, 4.74, 24.73], [3.55, 7.54, 26.15], [-0.31, 12.57, 26.37], [0.01, 20.1, 26.32], [0.01, 5.03, 26.32], [0.38, 7.53, 26.33], [-3.61, 12.57, 26.47], [5.06, 9.78, 27.8], [-2.03, 15.38, 27.82], [-5.54, 10.2, 28.4], [1.59, 4.84, 28.38], [-0.04, 17.59, 29.63], [-3.44, 12.55, 29.78], [-3.36, 10.0, 29.81], [-3.36, 15.12, 29.86], [3.13, 7.49, 30.18], [-0.17, 2.51, 29.77], [5.85, 9.92, 31.03], [-1.25, 15.12, 31.12], [1.29, 10.12, 7.29], [1.29, 15.02, 7.29], [0.22, 7.54, 8.72], [3.93, 12.57, 8.36], [3.38, 10.11, 8.58], [3.38, 15.03, 8.58], [-3.62, 7.54, 8.6], [0.12, 12.57, 8.83], [-1.55, 9.89, 10.03], [-1.54, 5.19, 10.03], [2.04, 10.3, 10.64], [2.04, 14.84, 10.64], [-3.49, 7.54, 11.99], [-0.38, 2.51, 12.12], [-0.01, 10.07, 12.14], [-0.01, 15.07, 12.14], [0.33, 17.6, 12.11], [3.57, 12.57, 12.3], [-1.96, 9.77, 13.71], [-1.96, 5.32, 13.71], [1.6, 10.35, 14.07], [1.6, 14.79, 14.07], [-0.02, 7.54, 15.55], [3.96, 12.57, 15.62], [3.56, 10.06, 15.67], [3.56, 15.08, 15.67], [-3.96, 7.54, 15.71], [0.02, 12.57, 15.78], [-1.6, 9.77, 17.27], [-1.6, 5.32, 17.27], [1.96, 10.35, 17.62], [1.96, 14.79, 17.62], [-3.54, 7.54, 19.1], [-0.4, 2.51, 19.18], [0.0, 10.06, 19.22], [0.0, 15.08, 19.22], [0.4, 17.6, 19.26], [3.54, 12.57, 19.34], [-1.96, 9.77, 20.82], [-1.96, 5.32, 20.82], [1.6, 10.35, 21.17], [1.6, 14.79, 21.17], [-0.02, 7.54, 22.66], [3.96, 12.57, 22.73], [3.56, 10.06, 22.77], [3.56, 15.08, 22.77], [-3.96, 7.54, 22.82], [0.02, 12.57, 22.89], [-1.6, 9.77, 24.37], [-1.6, 5.32, 24.37], [1.96, 10.35, 24.73], [1.96, 14.79, 24.73], [-3.56, 7.53, 26.16], [-0.34, 2.5, 26.36], [0.02, 10.04, 26.32], [0.02, 15.1, 26.33], [0.39, 17.6, 26.32], [3.48, 12.56, 26.51], [-2.04, 9.78, 27.77], [-2.05, 5.24, 27.8], [1.59, 10.18, 28.39], [1.59, 14.92, 28.4], [-0.08, 7.52, 29.63], [3.6, 12.55, 29.93], [3.71, 9.95, 29.89], [-3.39, 5.07, 29.88], [-3.89, 7.54, 30.07], [-0.12, 12.55, 29.82], [-1.27, 9.9, 31.08], [-1.25, 5.06, 31.04], [2.07, 4.21, 50.23], [-0.7, 4.77, 50.33], [-0.69, 4.78, 47.54], [-0.3, 7.56, 47.51], [-3.47, 5.33, 44.76], [-0.7, 4.77, 44.76], [-0.7, 4.77, 42.0], [-1.1, 1.98, 42.0], [-3.47, 5.33, 39.24], [-0.7, 4.77, 39.24], [-0.68, 4.8, 36.54], [-3.48, 5.34, 36.46], [3.42, 15.35, 33.76], [-0.75, 4.9, 33.87], [-1.88, 16.5, 50.23], [2.47, 7.0, 50.33], [2.48, 7.01, 47.54], [2.86, 9.8, 47.51], [-0.31, 7.56, 44.76], [2.46, 7.01, 44.76], [2.46, 7.01, 42.0], [2.07, 4.21, 42.0], [-0.31, 7.56, 39.24], [2.46, 7.01, 39.24], [2.45, 7.0, 36.41], [-0.3, 7.58, 36.41], [-0.07, 7.53, 33.44], [2.66, 7.08, 33.47], [-5.84, 8.68, 50.23], [5.63, 9.24, 50.33], [5.64, 9.25, 47.54], [-1.1, 1.98, 47.51], [2.86, 9.8, 44.76], [5.63, 9.24, 44.76], [5.63, 9.24, 42.0], [-1.89, 16.5, 42.0], [2.86, 9.8, 39.24], [5.63, 9.24, 39.24], [5.66, 9.3, 36.55], [2.86, 9.8, 36.44], [2.79, 9.88, 33.66], [5.6, 9.4, 33.86], [-2.67, 10.92, 50.23], [-5.44, 11.47, 50.33], [-5.43, 11.48, 47.54], [2.07, 4.21, 47.51], [-1.1, 1.98, 44.76], [-5.45, 11.48, 44.76], [-5.45, 11.48, 42.0], [-5.84, 8.68, 42.0], [-1.1, 1.98, 39.24], [-5.45, 11.48, 39.24], [-5.47, 11.46, 36.45], [-1.11, 2.02, 36.47], [-0.9, 2.16, 33.63], [-5.39, 11.38, 33.75], [0.49, 13.15, 50.23], [-2.28, 13.71, 50.33], [-2.27, 13.72, 47.54], [-1.89, 16.5, 47.51], [2.07, 4.21, 44.76], [-2.28, 13.71, 44.76], [-2.28, 13.71, 42.0], [-2.68, 10.92, 42.0], [2.07, 4.21, 39.24], [-2.28, 13.71, 39.24], [-2.25, 13.73, 36.45], [2.08, 4.23, 36.4], [2.01, 4.15, 33.37], [-2.38, 13.88, 33.66], [-3.46, 5.33, 50.23], [0.89, 15.94, 50.33], [0.89, 15.95, 47.54], [-5.84, 8.68, 47.51], [-1.89, 16.5, 44.76], [0.88, 15.94, 44.76], [0.88, 15.94, 42.0], [0.49, 13.15, 42.0], [-1.89, 16.5, 39.24], [0.88, 15.94, 39.24], [0.86, 15.87, 36.46], [-1.9, 16.54, 36.58], [-1.84, 16.72, 33.99], [0.74, 15.78, 33.68], [-0.3, 7.56, 50.23], [-3.07, 8.12, 50.33], [-3.06, 8.13, 47.54], [-2.68, 10.92, 47.51], [-5.84, 8.68, 44.76], [-3.07, 8.12, 44.76], [-3.07, 8.12, 42.0], [-3.47, 5.33, 42.0], [-5.84, 8.68, 39.24], [-3.07, 8.12, 39.24], [-3.06, 8.11, 36.4], [-5.82, 8.61, 36.39], [-5.86, 8.56, 33.42], [-3.07, 8.06, 33.25], [2.86, 9.8, 50.23], [0.09, 10.36, 50.33], [0.1, 10.36, 47.54], [0.49, 13.15, 47.51], [-2.68, 10.92, 44.76], [0.09, 10.36, 44.76], [0.09, 10.36, 42.0], [-0.31, 7.56, 42.0], [-2.68, 10.92, 39.24], [0.09, 10.36, 39.24], [0.09, 10.37, 36.51], [-2.68, 10.9, 36.53], [-2.76, 11.14, 33.91], [-0.02, 10.29, 33.78], [-1.09, 1.98, 50.23], [3.26, 12.59, 50.33], [3.27, 12.6, 47.54], [-3.47, 5.33, 47.51], [0.49, 13.15, 44.76], [3.25, 12.59, 44.76], [3.25, 12.59, 42.0], [2.86, 9.8, 42.0], [0.49, 13.15, 39.24], [3.25, 12.59, 39.24], [3.23, 12.59, 36.39], [0.49, 13.11, 36.46], [0.66, 12.83, 32.81], [3.37, 12.59, 33.42]], "largest_force_eV_per_A": 0.039}, "run_times": ["structure search with the learned potential PET-MAD and D3 (266 atoms): 397 s on 16 vCPUs (AMD EPYC).", "r²SCAN+rVV10 potentials and edges of a bulk crystal in our DFT code, 2 runs (2 to 20 atoms): 4 to 8 s each on 16 vCPUs (AMD EPYC).", "HSE06 band edges of a bulk crystal in our DFT code (20 atoms): 11 s on 60 vCPUs (AMD EPYC).", "HSE06 band edges of a bulk crystal in our DFT code (2 atoms): 5 s on 16 vCPUs (Intel Xeon).", "r²SCAN+rVV10 relaxation of a slab in our DFT code, 3 runs (126 to 266 atoms): 167 to 2,571 s each on 16 vCPUs (Intel Xeon).", "r²SCAN+rVV10 single point of a slab in our DFT code, 3 runs (126 to 266 atoms): 66 to 447 s each on 16 vCPUs (Intel Xeon)."]}